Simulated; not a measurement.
{"formula": "Rb6CuSi2O8", "space_group": "P-1", "property": "magnetic ground state among collinear orders", "method": {"name": "r²SCAN", "program": "dft", "known_error": "On insulators without a U in our tests, it told rightly whether a magnet has a net moment or is an antiferromagnet in 124 of 135, missed measured ordered moments by 0.4 μB on average, and gave an order to 9 of 22 that really have none. Its competing phases and elements may have used any of our builds. Put on one zero, their energies agreed within 0.13 meV per atom in nine of ten, but about one magnetic run in fifty ended in another state."}, "notes": ["The moments are spins alone, and a site's is that within a sphere whose radius is about 0.4 of its atom's shortest bond.", "A label such as O1 counts that element's sites, in the structure's order."], "caution": "Some of these results are doubtful; see the notes after them.", "values": {"magnetic_order": "antiferromagnetic", "kind_of_order_is_decided_in_this_method": true, "net_moment_μB_per_formula_unit": 0.0, "site_moments_μB": {"Cu": [0.61, -0.61], "O1": [0.09, -0.09], "O3": [0.09, -0.09]}, "list_of_orders": [{"order": "the ground state's order (spins opposed in all of the Cu–Cu pairs at 6.46 Å, none at 6.91 Å and all at 7.76 Å)", "energy_meV_per_magnetic_atom": -1.1}, {"order": "spins opposed in none of the Cu–Cu pairs at 6.46 Å, all at 6.91 Å and all at 7.76 Å", "energy_meV_per_magnetic_atom": -1.1}, {"order": "spins opposed in all of the Cu–Cu pairs at 6.46 Å, none at 6.91 Å and none at 7.76 Å", "energy_meV_per_magnetic_atom": -0.7}, {"order": "spins opposed in none of the Cu–Cu pairs at 6.46 Å, all at 6.91 Å and none at 7.76 Å", "energy_meV_per_magnetic_atom": -0.7}, {"order": "parallel spins", "energy_meV_per_magnetic_atom": 0}]}, "structure": {"cell": {"a": 6.458, "b": 6.906, "c": 7.756, "alpha": 84.72, "beta": 87.31, "gamma": 69.81}, "sites": [["Rb", "2i", 0.2002, 0.1979, 0.5214], ["Rb", "2i", 0.2756, 0.3071, 0.0481], ["Rb", "2i", 0.3443, 0.6691, 0.3349], ["Cu", "1a", 0, 0, 0], ["Si", "2i", 0.2168, 0.7478, 0.7717], ["O", "2i", 0.01, 0.0415, 0.2461], ["O", "2i", 0.171, 0.547, 0.7116], ["O", "2i", 0.2439, 0.7364, 0.9861], ["O", "2i", 0.4277, 0.7826, 0.6691]], "relaxed_in": "r²SCAN", "starting_structure": "a guess, made by putting other elements into another crystal's structure, and relaxing or resizing it with learned potentials"}, "ground_state": {"method": "r²SCAN", "program": "dft", "energy_above_hull_meV_per_atom": 0}, "notes_on_the_results": {"notes": ["By their coarse meshes of k-points, the list's energies can be several meV off.", "Spins are opposed in all of the Cu–Cu pairs at 6.46 Å and in none at 6.91 Å. The spins form alternating (101) layers, 4.8 Å apart. With its spins parallel, the net moment is 1.00 μB per formula unit, which counts the spin outside the spheres too.", "This is the lowest state found from nine collinear starts. The list's distances and energies, per Cu, are from rougher runs with fewer k-points, on the structure relaxed from parallel spins. With the full k-points, and relaxed only where that promised a gain, this state lies 1.1 meV per Cu below parallel spins. Relaxing this order promised next to no gain, so its structure is the one to which the parallel start relaxed. The list leaves out further states, from −0.4 up.", "Without a U, the gap in r²SCAN of a compound with moments on an open d shell can be several times too narrow."]}}